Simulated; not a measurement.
{"formula": "Na3PS3", "space_group": "P2_13", "property": "effective masses", "method": {"name": "r²SCAN without spin–orbit coupling or phonons, as the bare bands' conductivity masses, averaged over each edge's carriers at 300 K", "program": "The DFT code and BoltzTraP2 26.3.1", "known_error": "We have no test on bands as narrow as its holes', whose masses depend strongly on the functional, and whose real carriers often hop as small polarons, while in our tests the electrons' masses of 12 semiconductors were 8% off HSE06's."}, "notes": ["The distance to the next band is the least at one k-point, among the states within 0.1 eV of the edge.", "Coordinates of k are in the reciprocal axes of the conventional cell.", "The remaining notes are on the crystal's structure and ground state.", "The gap in r²SCAN is typically 20 to 30% too narrow, by our tests."], "structure": {"cell": {"a": 8.481}, "sites": [["Na", "4a", 0.0834, 0.0834, 0.0834], ["Na", "4a", 0.311, 0.311, 0.311], ["Na", "4a", 0.8152, 0.8152, 0.8152], ["P", "4a", 0.5232, 0.5232, 0.5232], ["S", "12b", 0.0039, 0.2155, 0.3994]], "relaxed_in": "r²SCAN", "starting_structure": "a guess, made by putting other elements into another crystal's structure, and relaxing or resizing it with learned potentials"}, "values": {"electron_mass_mₑ": 2.5, "electron_density_of_states_mass_mₑ": 5.7, "effective_density_of_conduction_states_at_300_K_per_cm3": 3.4e+20, "conduction_bottom_at": "near k = (0.46, 0.44, 0.46)", "distance_to_the_next_conduction_band_eV": 0.0, "hole_mass_mₑ": 9.0, "hole_density_of_states_mass_mₑ": 16, "effective_density_of_valence_states_at_300_K_per_cm3": 1.5e+21, "valence_top_at": "near k = (0.43, 0, 0)", "distance_to_the_next_valence_band_eV": 0.0}, "ground_state": {"method": "r²SCAN", "program": "dft", "energy_above_hull_meV_per_atom": 26, "magnetic_order": "none"}, "notes_on_the_results": {"notes": ["Two bands meet at the conduction bottom, to within 5 meV."]}, "run_times": {"this_property": ["r²SCAN single point with band energies, 6 runs (28 atoms, 3×3×3 k-mesh): from 9 s (bands at 11 k-points) to 92 s (bands at 320 k-points) on 16 vCPUs (Intel Xeon), summing to 6.0 min.", "r²SCAN single point with band energies (28 atoms, 3×3×3 k-mesh, bands at 2 k-points): 19 s on 4 vCPUs (Intel Xeon).", "BoltzTraP2, band interpolation and Boltzmann transport (28 atoms, 8 bands, 385 irreducible k-points): 10 s on 4 vCPUs (AMD EPYC).", "Together these used 98 vCPU-minutes."]}}